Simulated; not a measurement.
{"formula": "CsAgPaSe3", "space_group": "Cmcm", "property": "magnetic ordering temperature, exchange couplings and magnons", "method": {"name": "r²SCAN linear response, with a classical Monte Carlo", "program": "The DFT code and UppASD 6.0.2", "known_error": "Our tests had too few crystals with such spins to give its error."}, "notes": ["The spins are turned slightly, with all the electrons free to relax, and the energy is mapped on E = −Σ J e·e over pairs of unit vectors, so a positive J favours parallel spins.", "The response is on a k-mesh of 40 points, with 252 empty bands and a smearing of 0.05 eV.", "The Curie–Weiss temperature is much rougher than an ordering temperature, and can have the wrong sign where couplings compete.", "With the same couplings, quantum spins S would have mean-field and Curie–Weiss temperatures (S + 1)/S times as large as these classical ones.", "The remaining notes are on the crystal's structure and ground state.", "Few compounds of Pa have been made, so a missing competing phase is likelier than usual.", "A partly filled 5f shell has several states in r²SCAN, and a calculation can end in one that is up to 0.1 eV per atom above the lowest, with another gap and another ranking of the magnetic orders.", "r²SCAN puts the filled 5f levels of protactinium too high and the empty ones too low, so the real gap may be much wider than r²SCAN's.", "With spin–orbit coupling a gap in r²SCAN+rVV10 is usually too narrow, so it needn't be nearer the real one than the gap without.", "r²SCAN+rVV10 can choose the wrong magnetic order, or give one to a crystal that really has none."], "caution": "Some of these results are doubtful; see the notes after them.", "structure": {"cell": {"a": 4.28, "b": 15.567, "c": 10.966}, "sites": [["Cs", "4c", 0, 0.2553, 0.25], ["Ag", "4c", 0, 0.5418, 0.25], ["Pa", "4a", 0, 0, 0], ["Se", "4c", 0, 0.9402, 0.25], ["Se", "8f", 0, 0.3779, 0.5411]], "relaxed_in": "r²SCAN+rVV10", "starting_structure": "a guess, made by putting other elements into another crystal's structure, and relaxing or resizing it with learned potentials"}, "values": {"neel_temperature_K": null}, "ground_state": {"method": "r²SCAN+rVV10", "program": "dft", "energy_above_hull_meV_per_atom": 4, "magnetic_order": "antiferromagnetic"}, "notes_on_the_results": {"notes": ["Because of the f moments of Pa, none of the figures below is given as a value.", "In this calculation it is an insulator. Its spins are Pa 1.02 μB, with what they induce around them. Spin–orbit coupling is left out, and the functional describes the f moments of Pa badly, so what follows may be far from the truth.", "The chief couplings in meV, each with the first atom's number of such neighbours and how their spins lie: Pa–Pa −0.84 (2 at 4.28 Å, opposed), −0.72 (2 at 5.48 Å, opposed), +0.11 (4 at 6.96 Å, parallel), −0.13 (2 at 8.56 Å, parallel).", "All of one atom's couplings add up to: Pa +3.29 meV. In such a sum each counts as positive where it favours this order. The model fades them out between 7 and 14 Å, and each sum is of the faded ones, though the chief couplings are given whole. In the model, parallel spins lie 3.1 meV per spin above this order, with the structure held.", "This order isn't quite stable in the model, but cooling it in UppASD finds nothing that is lower by a thousandth of its energy.", "In a classical Monte Carlo (UppASD) it orders at 4.2 K, against 13 K in mean field. In one direction its order has next to no stiffness, since its layers or chains are hardly coupled or since couplings cancel, and a lone layer or chain of such spins never quite orders. So the Monte Carlo's figure is only an estimate: the temperature at which the order spreads across the finite sample that was simulated, or across one of its layers. Whether and where the real crystal orders would depend on its anisotropy and on quantum fluctuations, which are left out. The Curie–Weiss temperature is −12 K for these classical spins.", "Magnons, by UppASD's linear spin-wave theory without anisotropy: their band is 7.8 meV wide, and long waves travel at 3.8 km/s in the fastest direction. The long waves' speed in the slowest direction couldn't be settled.", "In our tests this response put near neighbours' couplings up to about 4 meV too far in favour of the order that it started from. With couplings as weak as these, that can decide whether the order is stable, and raise its temperature and its magnons' energies and speeds.", "The remaining notes are on the crystal's structure and ground state.", "The ground state's moments on protactinium are the spins alone, without the orbital moments that spin–orbit coupling brings. The real moments on protactinium, and their order, may be quite different, or they may vanish.", "The ground state's band edges weren't searched for again with spin–orbit coupling, so its gap with that may be too wide."]}, "run_times": {"this_property": ["r²SCAN single point (24 atoms, 24 k-points, spin-polarised, light settings): 31 s on 16 vCPUs (Intel Xeon).", "r²SCAN single point with exchange couplings (24 atoms, 40 k-points, spin-polarised): 13 min on 32 vCPUs (Intel Xeon).", "UppASD, classical Heisenberg Monte Carlo temperature scan with the model's ground state and spin waves (4 spins and 132 couplings per cell, supercells of some thousands of spins): 28 s on 16 vCPUs (AMD EPYC).", "Together these used 7.3 vCPU-hours."]}}